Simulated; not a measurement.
{"title": "Diffusion of V through TiSi, as an interstitial", "series": ["Guests in TiSi, between the sites", "V in silicides, between the sites"], "method": "Plane-wave PAW DFT in our DFT code, in a neutral periodic cell of the ideal crystal, of fixed size, at 0 K, with no zero-point energy or spin–orbit coupling. The learned potential PET-MAD-S 1.6 proposed starting structures, and gives none of the values. r²SCAN relaxed them with quicker settings: a 2×2×2 k-mesh, a smearing of 0.2 eV, coarser grids, larger cores for a host's late metals, and plane waves that fade out around 390 eV. r²SCAN's energies are single points at those structures, on a 6×6×5 mesh (interpolated from a coarser one) with that cutoff at 390 eV and a search for lower electronic and magnetic states, and are extrapolated from a smearing of 0.1 eV to none. PBEsol, RPBE and optB86b-vdW gave single points on the coarse mesh, with spin only where r²SCAN has moments and with those structures stretched to each one's own lattice, and take r²SCAN's correction for the mesh.", "search": "The potential found 13 forms and tried 74 paths between them. r²SCAN then made 25 relaxations, screened the saddles that could matter by single points, and made 28 climbing-image elastic bands, from bent starts. No saddle's vibrations were calculated. The search lets the guest push out a host atom that stays near, but adds no other defect to the ideal crystal. This is diffusion through the perfect lattice, while in a real film grain boundaries are often much faster.", "definitions": "The migration barrier is the highest saddle of the lowest path found on which the guest can travel without end, over the defect's lowest form. The highest saddle over the guest's own element is the solution energy plus the barrier. The guest comes from body-centred cubic V. A relaxation volume is by how much the defect would swell the crystal at a fixed shape (which the bulk modulus also assumes), and directions are on the conventional cell's three axes.", "known_errors": "Interstitials' barriers in compounds haven't been checked against measurements. In tests, a final mesh 1.6 times as dense moved 9 barriers by 0.01 eV on average (0.4% of their size, and 0.03 eV at most), and 21 vacancies' formation energies by 0.03 eV on average (1.4% of their size, and 0.13 eV at most). Cells of twice the size moved 14 barriers by 0.09 eV on average (3.0% of their size, and 0.39 eV at most), and 12 vacancies' formation energies by 0.07 eV on average (2.3% of their size, and 0.29 eV at most). VASP in our DFT code's place moved 7 barriers by 0.01 eV on average (0.3% of their size, and 0.02 eV at most), and 4 vacancies' formation energies by 0.01 eV on average (0.3% of their size, and 0.02 eV at most). The search can miss a lower path or form. Of 53 routes that a test searched again, twice as hard and with other potentials, 4 ended with a saddle or a resting form over 0.1 eV lower, and 2 with one that much higher, by up to 23% of the barrier. ", "host": {"name": "TiSi", "structure": "FeB type", "space_group": "Pnma (62)", "r²SCAN lattice constants, Å": [6.507, 3.631, 4.99], "r²SCAN bulk modulus, GPa": 155, "supercell": "96 sites, at least 11.91 Å from their images", "formation energy, eV per atom": {"r²SCAN": -0.81, "PBEsol": -0.85, "RPBE": -0.74, "optB86b-vdW": -0.77}, "r²SCAN mean Bader charges, e": {"Ti": 1.26, "Si": -1.26}, "r²SCAN chemical potentials, in eV from the pure elements'": {"Ti-rich": {"Ti": 0.0, "Si": -1.61}, "Si-rich": {"Ti": -1.61, "Si": 0.0}}}, "values": {"migration barrier, eV": {"r²SCAN": 0.48, "PBEsol": 0.49, "RPBE": 0.44, "optB86b-vdW": 0.45}, "solution energy, eV": {"r²SCAN": 4.55, "PBEsol": 4.39, "RPBE": 4.39, "optB86b-vdW": 4.35}, "highest saddle over the guest's own element, eV": {"r²SCAN": 5.03, "PBEsol": 4.89, "RPBE": 4.83, "optB86b-vdW": 4.8}, "directions": "That barrier is for travel along [0 1 0] or any equivalent.", "migration barrier in all three dimensions, eV": {"r²SCAN": 0.69, "PBEsol": 0.68, "RPBE": 0.65, "optB86b-vdW": 0.66}, "agreement": "r²SCAN, PBEsol, RPBE and optB86b-vdW put the migration barrier from 0.44 to 0.49 eV, a spread of 10% of r²SCAN's value."}, "rates": {"about": "Each is log₁₀ of a rate in s⁻¹, as ν exp(−E/kT) with that functional's energy. ν is 3.8 THz, the frequency in a sine-shaped well of the limiting hop's r²SCAN height, length and mass. That leaves out the entropy and the number of equivalent hops, which can add two or more decades, and an error of 0.1 eV is 0.75 decades at 400 °C.", "one interstitial's passages over the highest saddle": {"100 °C": {"r²SCAN": 6.1, "PBEsol": 5.9, "RPBE": 6.6, "optB86b-vdW": 6.5}, "400 °C": {"r²SCAN": 9.0, "PBEsol": 8.9, "RPBE": 9.3, "optB86b-vdW": 9.2}, "800 °C": {"r²SCAN": 10.3, "PBEsol": 10.3, "RPBE": 10.5, "optB86b-vdW": 10.5}}}, "the lowest form, in r²SCAN": {"form": "The guest lies off the sites, 1.18 Å from the nearest. Empty or shared site: Ti (1.2 Å from the guest). An atom of Ti lies off the sites, 1.87 Å from the guest.", "guest's nearest atoms' distances, Å": {"Ti": [1.87, 2.37], "Si": [2.21]}, "guest's Bader charge, e": 0.14, "guest's Bader volume, Å³": 11.3, "guest's moment, μB": 0.0, "relaxation volume, Å³": 18.8, "atoms around the guest (x y z from it, Å)": "Ti -1.23 -0.92 -1.08; Si 1.35 1.62 -0.68; Ti 0.20 1.50 1.83; Si -1.68 -0.45 1.85; Si 1.02 -2.25 -0.66; Si -2.17 1.31 0.33; Ti 2.54 -0.43 0.48; Si 1.60 -0.42 -2.05; Ti 0.13 -2.29 1.74; Si 1.58 -0.43 2.85; Ti -0.74 3.17 -0.74; Si -2.38 -2.38 0.47; Ti 0.16 1.35 -3.18"}, "the highest saddle, in r²SCAN": {"on a hop in which": "the guest moves 1.14 Å", "guest's nearest atoms' distances, Å": {"Ti": [1.87, 2.37], "Si": [2.32, 2.32]}, "guest's Bader charge, e": 0.16, "guest's Bader volume, Å³": 11.9, "guest's moment, μB": 0.0, "relaxation volume, Å³": 19.3, "atoms around the guest (x y z from it, Å)": "Ti 1.65 -0.57 0.66; Si 0.19 -0.29 -2.30; Si -0.45 1.65 1.57; Ti -1.32 1.66 -1.07; Si -0.34 -2.08 1.42; Ti -1.23 -2.14 -1.03; Ti -2.22 -0.26 1.56; Si 0.23 -0.27 2.88; Si -3.01 -0.28 -1.05; Ti 2.06 1.46 -2.12; Si 3.03 1.54 0.42; Ti 1.11 3.27 0.31"}, "path": {"about": "Energies here are r²SCAN's with the quicker settings, over form A, which is the lowest with the final ones. These hops can be repeated without end, and each round advances the guest by 1.82 Å along [0 1 0] on average.", "forms": {"A": {"energy, eV": 0.0, "form": "The guest lies off the sites, 1.18 Å from the nearest. Empty or shared site: Ti (1.2 Å from the guest). An atom of Ti lies off the sites, 1.87 Å from the guest."}, "B": {"energy, eV": 0.12, "form": "The guest lies off the sites, 1.66 Å from the nearest."}, "C": {"energy, eV": 0.19, "form": "The guest lies off the sites, 1.94 Å from the nearest."}, "D": {"energy, eV": 0.18, "form": "The guest lies off the sites, 1.13 Å from the nearest. Empty or shared site: Ti (1.1 Å from the guest). An atom of Ti lies off the sites, 1.86 Å from the guest."}, "E": {"energy, eV": 0.3, "form": "The guest lies off the sites, 1.37 Å from the nearest."}, "F": {"energy, eV": 0.41, "form": "The guest lies off the sites, 1.1 Å from the nearest. Empty or shared site: Ti (1.1 Å from the guest). An atom of Ti lies off the sites, 1.84 Å from the guest."}}, "hops": [{"from": "A", "to": "B", "in which": "the guest moves 0.99 Å", "top, eV": 0.24}, {"from": "B", "to": "C", "in which": "the guest moves 0.36 Å", "top, eV": 0.19}, {"from": "C", "to": "B", "in which": "the guest moves 0.36 Å", "top, eV": 0.19}, {"from": "B", "to": "D", "in which": "the guest moves 0.61 Å and an atom of Ti moves 0.61 Å", "top, eV": 0.29}, {"from": "D", "to": "E", "in which": "the guest moves 0.44 Å and an atom of Ti moves 0.36 Å", "top, eV": 0.31}, {"from": "E", "to": "F", "in which": "the guest moves 1.14 Å", "top, eV": 0.5}, {"from": "F", "to": "E", "in which": "the guest moves 0.84 Å", "top, eV": 0.42}, {"from": "E", "to": "D", "in which": "the guest moves 0.44 Å and an atom of Ti moves 0.36 Å", "top, eV": 0.31}, {"from": "D", "to": "B", "in which": "the guest moves 0.61 Å and an atom of Ti moves 0.61 Å", "top, eV": 0.29}, {"from": "B", "to": "A", "in which": "the guest moves 0.99 Å", "top, eV": 0.24}]}, "run_times": ["r²SCAN relaxation of the perfect supercell, in our DFT code (96 atoms): 67 s on 16 vCPUs (AMD EPYC).", "r²SCAN single points at the full cutoff, on the fine mesh with a search for lower electronic states, and on the coarse mesh, in our DFT code, 6 runs (96 to 97 atoms): 22 to 32 s each on one H100.", "single points in PBEsol, RPBE, optB86b-vdW, in our DFT code, 2 runs (96 to 97 atoms): 13 to 22 s each on one H100.", "relaxations of a reference crystal or molecule in each functional, in our DFT code, 8 runs (1 to 8 atoms): 5 to 53 s each on 8 vCPUs (AMD EPYC).", "a search for forms and paths with the learned potential PET-MAD-S 1.6, which only proposes structures (97 atoms): 1,494 s on 8 vCPUs (Intel Xeon).", "a stretch of the search for the lowest path, which is many r²SCAN relaxations and elastic bands, in our DFT code (97 atoms): 673 s on one H100."]}